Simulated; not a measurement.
{"material": "Pmmn Cu₃Al(001) on I-42d ZnGeP₂(110)", "family": "metals on semiconductors and insulators", "design": {"substrate": "ZnGeP2", "film": "Cu3Al", "fit": 1}, "method": "One abrupt interface between two stoichiometric slabs in vacuum, at 0 K, with the film strained to the substrate. Indices are on the axes of each space group's standard setting. Each crystal was relaxed beforehand in r²SCAN+rVV10 in VASP. The learned potential PET-MAD ranked its faces and endings, and with D3 chose the arrangement, and but for magnetic metals and some other magnets set the film's thinning and inner displacements and each slab's far face, which DFT holds as they are. r²SCAN+rVV10 in our DFT code (PAW, 480 eV, dipole correction) relaxed up to 6 Å on each side of the interface, and the same atoms of each slab alone, for up to three pairs of endings. The values are those of the pair with the highest work of separation less the cost of its two cuts, which is the potential's less what the bare slabs gain in DFT. Band edges are those of the unstrained bulk crystals in HSE06, plus any spin–orbit shift from r²SCAN in VASP, lined up by the atoms' potentials in each slab's middle, and followed to the interface along any field there.", "check_against_measurements": {"summary": "The barriers were compared with published measurements on 249 pairs, whatever face was measured and with a pair's two barriers related by its measured gap, and were 0.45 eV off for electrons and 0.53 for holes (root mean square), with the largest misses on wide gaps. Their differences between two substrates under one metal beat predicting none, though for electrons only narrowly without the gaps of over 5 eV, but those between two metals on one substrate didn't: they were 0.44 eV off against 0.38, though 70% of those measured at 0.2 eV or more had the right sign. The works were compared with those of 62 pairs, mostly from liquid drops on ceramics or glass and then raised by 28% (the median by which the solid metals' calculated surface energies exceed their liquids' measured surface tensions), and were 0.76 J/m² too high on average, most of all on nitrides, SiC and diamond, and their differences were worse than predicting none (1.04 against 0.54 J/m²). The dipole is unchecked. Where two metals' barriers were calculated to differ by 0.65 eV or more, the measured difference was typically a third of that, so a ranking of metals is the calculation's, and may not hold in real contacts. The 25 electron barriers that were calculated at 0.6 eV or less, with 1.5 eV or more for holes, were 0.5 eV too low on average. About a fifth of the library was added after this comparison: most of its magnets, ordered alloys and semimetals, every crystal of over 24 atoms, and those with Pr, Nd or a noble gas. Eleven electron barriers with those metals, seven of them Cr's, were then 0.77 eV off, or 0.43 without Cr on BN, which was 2.2 eV too low. Three more were stopped unfinished.", "properties": {"electron barrier": {"bar": "missed, with an error in a change of substrate of 0.63 eV, against a bar of 0.40 and 1.31 for predicting no change", "least_change_taken_as_resolved": "0.65 eV"}, "hole barrier": {"bar": "missed, with an error in a change of substrate of 0.80 eV, against a bar of 0.40 and 1.71 for predicting no change", "least_change_taken_as_resolved": "0.8 eV"}}, "failed": {"a barrier's change between two metals on one substrate": "an error of 0.44 eV, against a bar of 0.40 and 0.38 for predicting no change", "work of separation": "an error in a change of 1.04 J/m², against a bar of 0.45 and 0.54 for predicting no change"}}, "known_limit": "Against measurements of liquid metals on crystals with a gap, this method's works of separation did worse than predicting no change. They are those of ideal, clean faces, and can be many times the measured ones, above all on diamond, SiC and nitrides. Our DFT code often warns that a k-mesh, which is shifted off Γ, lacks the crystal's symmetry. For 107 bulk crystals with that warning, the HSE06 gaps were within 0.1 eV of VASP's. Its effect on the slabs is untested.", "warnings": ["Nothing tests how far the two crystals would react in time, or whether this interface could be grown. Other faces, endings or oxygen contents can give very different values."], "substrate": {"formula": "ZnGeP2", "space_group": "I-42d", "lattice_lengths_A": [5.432, 5.432, 10.681], "face": "(110)", "cells_in_the_ending": 1, "outer_planes_before_relaxing": "ZnGeP₂, ZnGeP₂ at 1.9 Å", "on_the_relaxed_bare_face": "each element's outermost atom lies at a depth of 0.0 Å for P, 0.7 Å for Zn and 0.8 Å for Ge", "hse06_gap_eV": 1.87, "r2scan_rvv10_gap_without_spin_orbit_coupling_eV": 1.39, "spin_orbit_coupling_included": true, "bare_ionisation_energy_eV": 5.69, "bare_electron_affinity_eV": 3.83}, "film": {"formula": "Cu3Al", "space_group": "Pmmn", "lattice_lengths_A": [4.175, 5.096, 4.498], "face": "(001)", "cells_in_the_ending": 1, "outer_planes_before_relaxing": "Cu₂, CuAl at 0.8 Å, CuAl at 2.3 Å", "on_the_relaxed_bare_face": "each element's outermost atom lies at a depth of 0.0 Å for Cu and 0.6 Å for Al", "note": "The lattice lengths are the unstrained crystal's, and the bare levels the strained film's.", "bare_work_function_eV": 4.73}, "fit": "4 cells of Cu₃Al(001) on 2 of ZnGeP₂(110), with [1-10] along [1-11], in 82.1 Å² and 192 atoms; the film is strained by +0.0% and −3.6% in the plane and +1.8% along its normal", "values": {"electron_barrier_eV": 1.07, "hole_barrier_eV": 0.8, "work_of_separation_J_per_m2": 1.58, "shortest_distance_across_A": 2.21, "interface_dipole_eV": -0.17}, "standard_errors": {}, "definitions": {"electron_barrier_eV": "The substrate's conduction edge less the Fermi level.", "hole_barrier_eV": "The Fermi level less the substrate's valence edge.", "work_of_separation_J_per_m2": "The energy to part the interface into two relaxed slabs, with the film still strained.", "shortest_distance_across_A": "The shortest distance between an atom of the substrate and one of the film.", "interface_dipole_eV": "How far joining raises the film's levels against the substrate's, from where a common vacuum level puts them."}, "search": ["the learned potential PET-MAD, with D3's dispersion, relaxed 32 placings of 2 pairs of endings, and has a work of separation of 1.92 J/m² for this one", "ZnGeP₂ ends, before relaxing and in one cell of its face, in ZnGeP₂, ZnGeP₂ at 1.9 Å", "Cu₃Al ends, before relaxing and in one cell of its face, in Cu₂, CuAl at 0.8 Å, CuAl at 2.3 Å"], "other_endings": ["in the same DFT with Cu₃Al ending in CuAl, Cu₂ at 0.8 Å, Cu₂ at 2.2 Å, which ranks 0.10 J/m² behind: electron barrier 1.03 eV, hole barrier 0.83 eV, dipole −0.44 eV and work of separation 1.48 J/m², with a bare work function of 4.42 eV for Cu₃Al and Al–P nearest across (its joined cell's furthest atom, of P, moved 0.46 Å)"], "bonding": "shortest distance across 2.21 Å (Cu–P, the film's atom first); contacts within 1.17 times their covalent radii and 0.7 Å of both atoms' shortest: Cu–P 9.7 per nm² at 2.21–2.76 Å, Cu–Ge 3.7 per nm² at 2.33–2.84 Å, Cu–Zn 6.1 per nm² at 2.44–2.90 Å", "structure": {"cell_A": [[6.579, 0.0, 0.0], [2.393, 12.474, 0.0], [0.0, 0.0, 50.4]], "symbols": "P Zn Ge P P Zn Ge P P Zn Ge P P Zn Ge P P Zn Ge P P Zn Ge P P Zn Ge P P Zn Ge P P Zn Ge P P Zn Ge P P Zn Ge P P Zn Ge P P Zn Ge P P Zn Ge P P Zn Ge P P Zn Ge P P Zn Ge P P Zn Ge P P Zn Ge P P Zn Ge P P Zn Ge P P Zn Ge P P Zn Ge P P Zn Ge P Cu Cu Cu Al Al Cu Cu Cu Cu Cu Cu Al Al Cu Cu Cu Cu Cu Cu Al Al Cu Cu Cu Cu Cu Cu Al Al Cu Cu Cu Cu Cu Cu Al Al Cu Cu Cu Cu Cu Cu Al Al Cu Cu Cu Cu Cu Cu Al Al Cu Cu Cu Cu Cu Cu Al Al Cu Cu Cu Cu Cu Cu Al Al Cu Cu Cu Cu Cu Cu Al Al Cu Cu Cu Cu Cu Cu Al Al Cu Cu Cu Cu Cu Cu Al Al Cu Cu Cu", "substrate_atoms": 96, "positions_from_the_learned_potential_A": [[3.18, 2.4, 7.61], [5.2, 3.27, 8.31], [3.02, 0.32, 8.33], [5.47, 5.59, 7.84], [2.27, 5.44, 9.84], [2.29, 3.08, 9.74], [6.55, 0.01, 9.83], [6.62, 2.34, 9.89], [5.54, 5.46, 11.77], [5.67, 12.47, 11.8], [5.53, 3.13, 11.79], [3.33, 2.36, 11.78], [6.63, 2.35, 13.69], [0.0, 0.0, 13.7], [2.24, 3.12, 13.7], [2.27, 5.44, 13.72], [3.32, 2.33, 15.61], [5.53, 3.12, 15.62], [3.29, 0.0, 15.62], [5.58, 5.47, 15.64], [2.29, 5.47, 17.53], [2.24, 3.12, 17.54], [0.0, 0.0, 17.54], [6.61, 2.33, 17.56], [5.56, 5.44, 19.45], [3.29, 0.0, 19.46], [5.53, 3.12, 19.46], [3.34, 2.35, 19.48], [6.63, 2.35, 21.37], [0.0, 0.0, 21.39], [2.24, 3.12, 21.39], [2.27, 5.44, 21.4], [3.32, 2.33, 23.29], [5.53, 3.12, 23.31], [3.29, 0.0, 23.31], [5.58, 5.47, 23.32], [2.25, 5.43, 25.18], [2.21, 3.08, 25.21], [6.58, 0.02, 25.21], [6.57, 2.34, 25.28], [5.47, 5.48, 27.16], [7.69, 6.25, 27.05], [5.42, 3.14, 27.17], [3.24, 2.34, 27.17], [6.46, 2.45, 29.21], [6.33, 0.06, 28.84], [2.16, 3.16, 29.1], [2.01, 5.5, 29.04], [7.67, 8.64, 7.61], [3.11, 9.51, 8.31], [7.51, 6.55, 8.33], [3.38, 11.82, 7.84], [6.75, 11.68, 9.84], [6.77, 9.32, 9.74], [4.45, 6.24, 9.83], [4.53, 8.58, 9.89], [3.45, 11.7, 11.77], [7.76, 6.23, 11.8], [3.44, 9.37, 11.79], [7.82, 8.59, 11.78], [4.53, 8.59, 13.69], [4.49, 6.24, 13.7], [6.73, 9.36, 13.7], [6.76, 11.68, 13.72], [7.8, 8.56, 15.61], [3.44, 9.36, 15.62], [1.2, 6.24, 15.62], [3.49, 11.71, 15.64], [6.78, 11.71, 17.53], [6.73, 9.36, 17.54], [4.49, 6.24, 17.54], [4.51, 8.56, 17.56], [3.47, 11.68, 19.45], [1.2, 6.24, 19.46], [3.44, 9.36, 19.46], [7.82, 8.59, 19.48], [4.53, 8.59, 21.37], [4.49, 6.24, 21.39], [6.73, 9.36, 21.39], [6.76, 11.68, 21.4], [7.8, 8.56, 23.29], [3.44, 9.36, 23.31], [1.2, 6.24, 23.31], [3.49, 11.71, 23.32], [6.76, 11.72, 25.27], [6.76, 9.38, 25.21], [4.44, 6.23, 25.24], [4.55, 8.57, 25.2], [3.47, 11.7, 27.13], [3.29, 0.03, 27.24], [3.53, 9.34, 27.12], [7.96, 8.57, 27.07], [4.78, 8.43, 28.85], [4.43, 6.05, 29.22], [7.03, 9.19, 29.05], [6.56, 11.59, 29.28], [6.31, 2.16, 42.79], [1.68, 3.74, 42.79], [2.5, 12.3, 42.13], [2.05, 1.39, 42.21], [5.34, 1.39, 40.6], [0.7, 2.95, 40.59], [1.08, 0.61, 39.85], [3.02, 2.16, 39.85], [6.31, 2.17, 38.39], [1.67, 3.72, 38.39], [2.5, 12.3, 37.6], [2.05, 1.39, 37.59], [5.34, 1.39, 36.16], [0.7, 2.95, 36.14], [1.09, 0.61, 35.35], [3.03, 2.17, 35.34], [6.32, 2.18, 33.92], [1.7, 3.73, 33.89], [2.48, 12.32, 33.18], [2.06, 1.37, 33.13], [5.35, 1.43, 31.68], [0.73, 2.99, 31.67], [1.09, 0.65, 30.92], [3.07, 2.19, 30.99], [3.62, 5.28, 42.79], [5.57, 6.86, 42.79], [3.99, 2.95, 42.13], [5.94, 4.51, 42.21], [2.65, 4.51, 40.6], [4.59, 6.07, 40.59], [4.97, 3.73, 39.85], [6.9, 5.28, 39.85], [3.62, 5.29, 38.39], [5.56, 6.84, 38.39], [3.99, 2.95, 37.6], [5.94, 4.51, 37.59], [2.65, 4.51, 36.16], [4.59, 6.07, 36.14], [4.97, 3.73, 35.35], [6.92, 5.29, 35.34], [3.63, 5.3, 33.92], [5.56, 6.83, 33.92], [4.03, 2.97, 33.13], [5.95, 4.5, 33.09], [2.71, 4.52, 31.62], [4.64, 6.02, 31.66], [5.06, 3.7, 30.7], [6.89, 5.35, 30.73], [7.5, 8.4, 42.79], [2.88, 9.97, 42.79], [1.3, 6.07, 42.13], [3.25, 7.63, 42.21], [6.53, 7.63, 40.6], [1.9, 9.18, 40.59], [2.28, 6.85, 39.85], [4.21, 8.4, 39.85], [7.51, 8.41, 38.39], [2.87, 9.96, 38.39], [1.3, 6.07, 37.6], [3.25, 7.63, 37.59], [6.54, 7.63, 36.16], [1.9, 9.19, 36.14], [2.27, 6.85, 35.34], [4.22, 8.4, 35.35], [7.5, 8.38, 33.91], [2.86, 9.95, 33.92], [1.3, 6.05, 33.1], [3.22, 7.62, 33.09], [6.49, 7.61, 31.66], [1.8, 9.15, 31.51], [2.27, 6.83, 30.87], [4.14, 8.44, 30.96], [4.81, 11.52, 42.79], [4.37, 0.62, 42.79], [5.19, 9.18, 42.13], [7.13, 10.74, 42.21], [3.84, 10.74, 40.6], [5.79, 12.3, 40.59], [6.17, 9.97, 39.85], [8.1, 11.52, 39.85], [4.82, 11.53, 38.39], [4.37, 0.6, 38.39], [5.19, 9.18, 37.6], [7.13, 10.74, 37.59], [3.84, 10.74, 36.16], [5.79, 12.3, 36.14], [6.15, 9.96, 35.35], [8.11, 11.53, 35.37], [4.81, 11.52, 33.88], [4.36, 0.6, 33.9], [5.16, 9.18, 33.14], [7.14, 10.72, 33.17], [3.75, 10.76, 31.65], [5.78, 12.32, 31.54], [6.04, 10.01, 31.03], [8.13, 11.56, 31.0]], "relaxed_positions_A": [[3.18, 2.4, 7.61], [5.2, 3.27, 8.31], [3.02, 0.32, 8.33], [5.47, 5.59, 7.84], [2.27, 5.44, 9.84], [2.29, 3.08, 9.74], [6.55, 0.01, 9.83], [6.62, 2.34, 9.89], [5.54, 5.46, 11.77], [5.67, 12.47, 11.8], [5.53, 3.13, 11.79], [3.33, 2.36, 11.78], [6.63, 2.35, 13.69], [0.0, 0.0, 13.7], [2.24, 3.12, 13.7], [2.27, 5.44, 13.72], [3.32, 2.33, 15.61], [5.53, 3.12, 15.62], [3.29, 0.0, 15.62], [5.58, 5.47, 15.64], [2.29, 5.47, 17.53], [2.24, 3.12, 17.54], [0.0, 0.0, 17.54], [6.61, 2.33, 17.56], [5.56, 5.44, 19.45], [3.29, 0.0, 19.46], [5.53, 3.12, 19.46], [3.34, 2.35, 19.48], [6.63, 2.35, 21.37], [0.0, 0.0, 21.39], [2.24, 3.12, 21.39], [2.27, 5.44, 21.4], [3.32, 2.33, 23.29], [5.53, 3.12, 23.31], [3.29, 0.0, 23.31], [5.58, 5.47, 23.32], [2.27, 5.46, 25.19], [2.2, 3.11, 25.2], [6.58, 0.01, 25.22], [6.56, 2.32, 25.26], [5.47, 5.45, 27.18], [7.69, 6.25, 27.05], [5.41, 3.12, 27.13], [3.23, 2.36, 27.15], [6.44, 2.46, 29.17], [6.37, 0.07, 28.86], [2.16, 3.16, 29.09], [1.99, 5.48, 29.04], [7.67, 8.64, 7.61], [3.11, 9.51, 8.31], [7.51, 6.55, 8.33], [3.38, 11.82, 7.84], [6.75, 11.68, 9.84], [6.77, 9.32, 9.74], [4.45, 6.24, 9.83], [4.53, 8.58, 9.89], [3.45, 11.7, 11.77], [7.76, 6.23, 11.8], [3.44, 9.37, 11.79], [7.82, 8.59, 11.78], [4.53, 8.59, 13.69], [4.49, 6.24, 13.7], [6.73, 9.36, 13.7], [6.76, 11.68, 13.72], [7.8, 8.56, 15.61], [3.44, 9.36, 15.62], [1.2, 6.24, 15.62], [3.49, 11.71, 15.64], [6.78, 11.71, 17.53], [6.73, 9.36, 17.54], [4.49, 6.24, 17.54], [4.51, 8.56, 17.56], [3.47, 11.68, 19.45], [1.2, 6.24, 19.46], [3.44, 9.36, 19.46], [7.82, 8.59, 19.48], [4.53, 8.59, 21.37], [4.49, 6.24, 21.39], [6.73, 9.36, 21.39], [6.76, 11.68, 21.4], [7.8, 8.56, 23.29], [3.44, 9.36, 23.31], [1.2, 6.24, 23.31], [3.49, 11.71, 23.32], [6.77, 11.72, 25.25], [6.76, 9.38, 25.22], [4.46, 6.24, 25.23], [4.57, 8.57, 25.18], [3.48, 11.7, 27.13], [3.3, 0.04, 27.22], [3.55, 9.35, 27.1], [7.96, 8.58, 27.08], [4.79, 8.43, 28.81], [4.41, 6.05, 29.23], [7.0, 9.26, 29.03], [6.56, 11.62, 29.3], [6.34, 2.16, 42.89], [1.72, 3.74, 42.9], [2.53, 12.3, 42.23], [2.09, 1.39, 42.31], [5.37, 1.39, 40.71], [0.74, 2.95, 40.69], [1.12, 0.61, 39.95], [3.05, 2.16, 39.95], [6.35, 2.17, 38.49], [1.71, 3.72, 38.49], [2.53, 12.3, 37.71], [2.08, 1.39, 37.69], [5.37, 1.39, 36.26], [0.74, 2.95, 36.24], [1.12, 0.61, 35.4], [3.07, 2.18, 35.41], [6.35, 2.18, 33.99], [1.74, 3.72, 33.97], [2.49, 12.32, 33.23], [2.12, 1.36, 33.15], [5.35, 1.41, 31.75], [0.77, 2.98, 31.73], [1.1, 0.64, 30.97], [3.09, 2.2, 31.0], [3.65, 5.28, 42.89], [5.6, 6.85, 42.9], [4.03, 2.95, 42.23], [5.97, 4.51, 42.31], [2.68, 4.51, 40.71], [4.63, 6.07, 40.69], [5.01, 3.73, 39.95], [6.94, 5.28, 39.95], [3.66, 5.29, 38.49], [5.6, 6.84, 38.49], [4.03, 2.95, 37.71], [5.97, 4.51, 37.69], [2.68, 4.51, 36.26], [4.63, 6.07, 36.24], [5.0, 3.74, 35.41], [6.96, 5.29, 35.41], [3.66, 5.31, 33.97], [5.58, 6.82, 34.0], [4.06, 2.98, 33.18], [5.99, 4.51, 33.13], [2.74, 4.51, 31.68], [4.67, 6.0, 31.68], [5.1, 3.66, 30.72], [6.91, 5.34, 30.77], [7.54, 8.4, 42.89], [2.91, 9.97, 42.9], [1.34, 6.06, 42.23], [3.28, 7.63, 42.31], [6.57, 7.62, 40.71], [1.94, 9.18, 40.69], [2.32, 6.85, 39.95], [4.25, 8.4, 39.95], [7.54, 8.41, 38.49], [2.91, 9.96, 38.49], [1.34, 6.06, 37.71], [3.28, 7.62, 37.69], [6.57, 7.62, 36.26], [1.93, 9.18, 36.24], [2.31, 6.84, 35.4], [4.24, 8.4, 35.41], [7.53, 8.4, 33.99], [2.88, 9.95, 34.0], [1.33, 6.06, 33.16], [3.24, 7.63, 33.08], [6.51, 7.6, 31.74], [1.81, 9.13, 31.5], [2.3, 6.81, 30.87], [4.16, 8.43, 30.92], [4.85, 11.51, 42.89], [4.41, 0.62, 42.9], [5.23, 9.18, 42.23], [7.17, 10.74, 42.31], [3.88, 10.74, 40.71], [5.82, 12.3, 40.69], [6.2, 9.97, 39.95], [8.14, 11.52, 39.95], [4.85, 11.53, 38.49], [4.4, 0.6, 38.49], [5.22, 9.18, 37.71], [7.17, 10.74, 37.69], [3.88, 10.74, 36.26], [5.82, 12.3, 36.24], [6.17, 9.96, 35.42], [8.14, 11.52, 35.45], [4.83, 11.52, 33.94], [4.38, 0.58, 34.0], [5.18, 9.17, 33.2], [7.16, 10.73, 33.2], [3.76, 10.72, 31.71], [5.79, 12.31, 31.5], [6.06, 9.98, 31.07], [8.15, 11.55, 31.01]], "largest_force_eV_per_A": 0.015}, "run_times": ["structure search with the learned potential PET-MAD and D3 (192 atoms): 609 s on 16 vCPUs (AMD EPYC).", "r²SCAN+rVV10 potentials and edges of a bulk crystal in our DFT code (8 atoms): 5 s on 16 vCPUs (AMD EPYC).", "HSE06 band edges of a bulk crystal in our DFT code (8 atoms): 21 s on 16 vCPUs (AMD EPYC).", "r²SCAN+rVV10 relaxation of a slab in our DFT code, 5 runs (96 to 192 atoms): 163 to 1,367 s each on 16 vCPUs (Intel Xeon).", "r²SCAN+rVV10 single point of a slab in our DFT code, 2 runs (192 atoms): 496 to 514 s each on 60 vCPUs (Intel Xeon).", "r²SCAN+rVV10 single point of a slab in our DFT code, 3 runs (96 atoms): 166 to 383 s each on 16 vCPUs (Intel Xeon)."]}